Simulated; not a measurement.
{"reaction": "RhCl(PF3)2 + AlI3 → RhI(PF3)2 + AlClI2", "what": "Exchange of ligands in the gas: Cl on Rh changes places with I on the Al of AlI3.", "about": "One reaction of two uncharged molecules in the gas. The first is a precursor for atomic layer or chemical vapour deposition, a fragment of one or the product of its earlier exchanges, and the other a co-reactant, etchant, by-product or radical that it may meet. Such reactions run where doses overlap, and are only analogues of those on a surface. The reaction was listed by rule, so the same pair may react faster in another way, and its molecules may never have been made. Each is taken as a monomer, though some, such as BH3 and many of Al's, dimerise. Formulas show which atoms are joined, and no multiple bonds.", "method": {"program": "PySCF 2.15.1, in Gaussian basis sets with density fitting. Elements beyond Kr have scalar-relativistic core potentials, and lighter ones no relativity.", "search": "The learned potential OrbMol-v2 searched each molecule's shapes, conformers and spins. It sought the path from random guesses with the bonds half made, and by drawing the free molecules together, and followed each saddle down on both sides. Isomers of one complex are taken to interconvert freely.", "structures": "The lowest few forms of each molecule and the lowest path's saddles were relaxed in ωB97X-D3(BJ), in def2-TZVP with def2-SVP on C and H. So were that path's intermediates, and the reactants' complex and the deepest one where the potential binds them by over 34 kJ/mol, in one whole spin. That functional also gave the harmonic vibrations (by finite differences), the dipoles, the Mayer bond orders and the Hirshfeld charges, whose free atoms are spherical, spin-restricted Hartree–Fock ones.", "energies": "Single points on those structures in def2-TZVPD, with no counterpoise correction. ωB97M-V is the main method, and each molecule has the spin that is lowest in it. Open shells are unrestricted, and so is a singlet saddle, pair's complex or molecule with a partly filled d shell, where ωB97X-D3(BJ) finds that lower. Those states were tested for stability only in that functional, from which the others start. The d⁰ molecules of Cr, Ru and Os were tested too, unless a doubt says otherwise, but are taken as open shells only where all four functionals prefer that by 8 kJ/mol or more, since exact exchange favours it. Other singlet molecules are restricted and untested. r²SCAN has no exact exchange, and usually puts barriers too low. Spin–orbit coupling is left out, but for the levels of free O, OH and halogen atoms, which are from separate first-order PBE0 runs in our DFT code.", "CCSD(T)": "On restricted Hartree–Fock orbitals with a frozen core, in def2-TZVPP, plus MP2's change on going to def2-QZVPP. It isn't extrapolated to a complete basis. Transition metals' outer s and p shells, and the d shells of Ga to Br and In to I, are correlated in these valence bases with no counterpoise correction, which overbinds their saddles and complexes (by up to 26 kJ/mol, or 39%, in a few tests in MP2).", "thermal_terms": "Ideal gases at 1 bar, of rigid rotors with unscaled harmonic vibrations, each in one conformer. The entropy of modes under about 100 cm⁻¹ is damped by Grimme's formula. All the methods share these terms.", "rates": "Transition-state theory from the free reactants over each saddle, with Eckart's tunnelling. That is in series with their meeting, as hard spheres 5 Å across, and with the products' parting, by detailed balance with such a meeting (or for a single product, with its falling apart at kT/h). They're forward rates, in the limit of high pressure, with any complex in a steady state. An error of 10 kJ/mol changes one eightfold at 300 °C. The shared entropies' error can be tenfold too, and isn't in the spread."}, "known_errors": ["Against measurements on small molecules, ωB97M-V missed three of our five marks. Its reaction enthalpies are off by 7 kJ/mol on average (8%) in 27 cases with no transition metal, which passed, and by 20 (24%) in 14 with one, which missed. Its 16 rates of abstraction are off threefold on average, which passed. Its 12 other rates are off twentyfold, and their changes between like cases by 106%, which missed. The worst are its only two of transition metals: Ti(NMe2)4 with NH3 is ten million times too slow, for no known reason, and Fe(CO)4 with H2, which changes spin, 20,000 times too fast. Its 20 activation energies are off by 7 kJ/mol (42%), which missed. In that order CCSD(T), which lacks that Ti case, is off by 6%, 16%, elevenfold, eightfold and 21%. Four more cases have no calculated rate. Nearly all the rates are of silanes and germanes, and none is of Mo, W, Ru, Rh or Ir, nor of an exchange between centres, a silylation, an addition to an oxo or a transfer of O.", "In 47 random cases with a rate, most of them small, a separate search from other random starts gave one over ten times higher in 1 (2%), by 300,000 times, and over ten times lower in 2.", "DFT refines only the potential's lowest saddle for a stage, unless that fails. "], "molecules": {"RhCl(PF3)2": {"spin": "singlet", "reacting_bonds": ["Rh–Cl 2.26 Å, order 0.86"], "charges_e": ["Rh +0.13"], "dipole_D": 2.99, "symmetry_number": 1}, "AlI3": {"spin": "singlet", "reacting_bonds": ["Al–I 2.43 Å, order 1.29"], "charges_e": ["Al +0.35"], "dipole_D": 0.01, "symmetry_number": 6}, "RhI(PF3)2": {"spin": "singlet", "reacting_bonds": ["Rh–I 2.54 Å, order 0.95"], "charges_e": ["Rh +0.08"], "dipole_D": 2.36, "symmetry_number": 1}, "AlClI2": {"spin": "singlet", "reacting_bonds": ["Al–Cl 2.07 Å, order 1.26"], "charges_e": ["Al +0.41"], "dipole_D": 0.55, "symmetry_number": 2}}, "reaction_enthalpy_at_298_K_kJ_mol": {"ωB97M-V": -44.2, "PW6B95-D3(BJ)": -44.6, "PBE0-D3(BJ)": -42.3, "r²SCAN-D4": -42.2, "CCSD(T)": -46.5, "range": "4.3 kJ/mol, 10% of their mean size", "signs": "agree"}, "of_which_zero_point_kJ_mol": 0.1, "reaction_entropy_at_298_K_J_mol_K": 5.6, "ωB97M-V_reaction_free_energy_at_1_bar_kJ_mol": {"100 °C": -46.4, "200 °C": -47.1, "300 °C": -47.9, "400 °C": -48.7}, "paths": [{"whole_spin": "singlet", "tries": 64, "path": "The lowest found. A lower one may exist.", "stages": [{"no_barrier": "On the potential the free reactants can fall together into an intermediate with both the old and the new bonds with no barrier. ωB97X-D3(BJ) single points at 24 places on that approach, from +5 to -254 kJ/mol over those molecules in their lowest spins, show none over 4 kJ/mol, though one between two of them wouldn't show, and that functional and basis tend to bind more than ωB97M-V does."}, {"no_barrier": "On the potential the free products can fall together into an intermediate with both the old and the new bonds with no barrier. ωB97X-D3(BJ) single points at 23 places on that approach, from +6 to -208 kJ/mol over those molecules in their lowest spins, show none over 4 kJ/mol, though one between two of them wouldn't show, and that functional and basis tend to bind more than ωB97M-V does."}], "lowest_complexes_found": [{"what": "the products' complex", "enthalpy_over_the_free_reactants_at_298_K_kJ_mol": {"ωB97M-V": -220.6, "PW6B95-D3(BJ)": -227.6, "PBE0-D3(BJ)": -220.0, "r²SCAN-D4": -202.9, "range": "24.7 kJ/mol, 11% of their mean size", "signs": "agree"}, "entropy_at_298_K_J_mol_K": -191.0, "parting": ["Rh–Cl 3.49 Å, order 0.06", "Al–I 2.57 Å, order 0.72"], "forming": ["Rh–I 2.67 Å, order 0.62", "Al–Cl 2.10 Å, order 1.15"], "other_bonds_between_the_two": ["Rh–I 2.67 Å, order 0.64"], "charge_on_the_first_reactants_atoms_e": -0.05}, {"what": "an intermediate with both the old and the new bonds", "enthalpy_over_the_free_reactants_at_298_K_kJ_mol": {"ωB97M-V": -203.9, "PW6B95-D3(BJ)": -211.9, "PBE0-D3(BJ)": -202.6, "r²SCAN-D4": -187.8, "range": "24.1 kJ/mol, 12% of their mean size", "signs": "agree"}, "entropy_at_298_K_J_mol_K": -187.7, "parting": ["Rh–Cl 2.47 Å, order 0.50", "Al–I 2.57 Å, order 0.70"], "forming": ["Rh–I 2.69 Å, order 0.63", "Al–Cl 2.20 Å, order 0.78"], "other_bonds_between_the_two": ["Rh–Al 2.86 Å, order 0.13", "Rh–I 3.18 Å, order 0.23"], "charge_on_the_first_reactants_atoms_e": 0.06}]}], "rates": {"no_saddle": "The methods enter only by the reaction's free energy, so their agreement says nothing of the rate's error.", "°C": [100, 200, 300, 400], "log10_rate_constant_cm3_per_molecule_and_s": {"hard spheres": [-9.8, -9.7, -9.7, -9.7]}, "ωB97M-V_log10_chance_per_collision": [0.0, 0.0, 0.0, 0.0], "ωB97M-V_limited_at_300_°C_by": "the reactants' meeting, so this is only a ceiling, and the need to line up can make the real rate far lower"}, "doubts": ["Some of these results are doubtful; see the notes after them."], "notes_on_the_results": {"doubts": ["At 100 °C and 1 bar a complex's free energy in ωB97M-V is 102 kJ/mol under both the free reactants' and the products'. So once collisions have cooled it the pair can be held there, and the products may come far more slowly than this rate, which counts only free reactants."]}, "run_times": ["search over shapes, conformers and spins, with the learned potential OrbMol-v2, 4 runs (4 to 10 atoms): 13 to 29 s each on 4 vCPUs (AMD EPYC, Intel Xeon).", "ωB97X-D3(BJ) relaxations and vibrations, and single points in four functionals, in PySCF, 2 runs (10 atoms): 1,483 to 1,721 s each on 16 vCPUs (AMD EPYC).", "ωB97X-D3(BJ) relaxations and vibrations, and single points in four functionals, in PySCF, 2 runs (4 atoms): 91 to 127 s each on 8 vCPUs (AMD EPYC).", "search for a reaction's path, with the learned potential OrbMol-v2 (14 atoms): 263 s on 16 vCPUs (AMD EPYC).", "ωB97X-D3(BJ) single points along a path, in PySCF, 2 runs (14 atoms): 3,160 to 3,556 s each on 32 vCPUs (AMD EPYC, Intel Xeon).", "ωB97X-D3(BJ) relaxation of a complex, its vibrations, and single points in four functionals, in PySCF, 3 runs (14 atoms): 3,637 to 8,075 s each on 32 vCPUs (AMD EPYC).", "CCSD(T) in a triple-zeta basis, and MP2 in that and a quadruple-zeta one, in PySCF, 2 runs (10 atoms): 3,701 to 4,893 s each on 32 vCPUs (AMD EPYC, Intel Xeon).", "CCSD(T) in a triple-zeta basis, and MP2 in that and a quadruple-zeta one, in PySCF, 2 runs (4 atoms): 207 to 289 s each on 8 vCPUs (AMD EPYC)."]}